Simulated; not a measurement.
{"material": "Os2Al3", "structure_type": "Os2Al3 type", "space_group": "I4/mmm (139)", "method": "Plane-wave PAW DFT, on a perfect, fully ordered crystal. r²SCAN, PBEsol and RPBE each relaxed it at 0 K within its space group, and searched its primitive cell for a lower electronic or magnetic state. Each keeps its own lattice. The main method is r²SCAN, whose lattice and moments any further method takes, with no such search. Spin–orbit coupling is left out unless it's named. The values are thermal means at 295 K over the interpolated bands' Fermi surface, of both spins. ρλ is the resistivity times the mean free path if every state has the same path, and at equal specularity and reflection a lower one usually means that walls and grain boundaries cost less. Its mean is that of the mean conductivity. The ballistic conductance is per area of the named plane. Sheets are counted in the double-zone scheme where the space group sticks bands together. A separate HSE06 run did search for a lower state, and the doubts give its result. These values have no lab check of their own.", "conventional_cell_by_method": {"r²SCAN": {"a_A": 3.1058, "c_A": 14.1723}, "PBEsol": {"a_A": 3.101, "c_A": 14.1615}, "RPBE": {"a_A": 3.1445, "c_A": 14.334}}, "primitive_cell_in_r²SCAN": {"vectors_A": [[-1.5529, 1.5529, 7.0862], [1.5529, -1.5529, 7.0862], [1.5529, 1.5529, -7.0862]], "fractional_sites": [["Al", 0.0, 0.0, 0.0], ["Al", 0.1958, 0.1958, 0.0], ["Al", 0.8042, 0.8042, 0.0], ["Os", 0.3932, 0.3932, 0.0], ["Os", 0.6068, 0.6068, 0.0]]}, "by_method": {"r²SCAN": {"rho_lambda_1e-16_ohm_m2": {"along a": 12.2, "along c": 40.4, "mean": 16.0}, "ballistic_conductance_1e15_S_m2": {"(001)": 0.231, "(100)": 0.535, "(110)": 0.561, "(101)": 0.526, "(111)": 0.557, "mean over all planes": 0.47}, "area_of_both_spins_per_A2": 19.2, "mean_speed_1e5_m_s": 6.32, "states_per_eV_and_atom": 0.296}, "PBEsol": {"rho_lambda_1e-16_ohm_m2": {"along a": 11.6, "along c": 38.0, "mean": 15.1}, "ballistic_conductance_1e15_S_m2": {"(001)": 0.24, "(100)": 0.565, "(110)": 0.594, "(101)": 0.555, "(111)": 0.589, "mean over all planes": 0.497}, "area_of_both_spins_per_A2": 20.3, "mean_speed_1e5_m_s": 5.98, "states_per_eV_and_atom": 0.34}, "RPBE": {"rho_lambda_1e-16_ohm_m2": {"along a": 12.2, "along c": 41.0, "mean": 15.9}, "ballistic_conductance_1e15_S_m2": {"(001)": 0.226, "(100)": 0.537, "(110)": 0.565, "(101)": 0.528, "(111)": 0.561, "mean over all planes": 0.472}, "area_of_both_spins_per_A2": 19.2, "mean_speed_1e5_m_s": 5.76, "states_per_eV_and_atom": 0.348}, "r²SCAN with spin–orbit coupling": {"rho_lambda_1e-16_ohm_m2": {"along a": 12.2, "along c": 48.6, "mean": 16.3}, "ballistic_conductance_1e15_S_m2": {"(001)": 0.211, "(100)": 0.547, "(110)": 0.542, "(101)": 0.536, "(111)": 0.538, "mean over all planes": 0.46}, "area_of_both_spins_per_A2": 18.8, "mean_speed_1e5_m_s": 5.01, "states_per_eV_and_atom": 0.346}, "LAK": {"rho_lambda_1e-16_ohm_m2": {"along a": 12.3, "along c": 40.6, "mean": 16.1}, "ballistic_conductance_1e15_S_m2": {"(001)": 0.23, "(100)": 0.535, "(110)": 0.555, "(101)": 0.526, "(111)": 0.551, "mean over all planes": 0.467}, "area_of_both_spins_per_A2": 19.0, "mean_speed_1e5_m_s": 6.17, "states_per_eV_and_atom": 0.299}, "TASK": {"rho_lambda_1e-16_ohm_m2": {"along a": 12.3, "along c": 44.0, "mean": 16.2}, "ballistic_conductance_1e15_S_m2": {"(001)": 0.219, "(100)": 0.53, "(110)": 0.554, "(101)": 0.521, "(111)": 0.55, "mean over all planes": 0.462}, "area_of_both_spins_per_A2": 18.8, "mean_speed_1e5_m_s": 6.8, "states_per_eV_and_atom": 0.268}, "HSE06": {"rho_lambda_1e-16_ohm_m2": {"along a": 13.7, "along c": 43.2, "mean": 17.7}, "ballistic_conductance_1e15_S_m2": {"(001)": 0.223, "(100)": 0.483, "(110)": 0.504, "(101)": 0.475, "(111)": 0.5, "mean over all planes": 0.424}, "area_of_both_spins_per_A2": 17.3, "mean_speed_1e5_m_s": 7.64, "states_per_eV_and_atom": 0.204}}, "mean_rho_lambda": {"range_across_methods_as_percent_of_their_mean": 16.0, "over_copper's_in_the_same_functional": {"r²SCAN": 2.43, "PBEsol": 2.31, "RPBE": 2.3, "r²SCAN with spin–orbit coupling": 2.47, "LAK": 2.43, "TASK": 2.47, "HSE06": 2.69}}, "sheets_in_r²SCAN_at_0_K_with_at_least_1_percent_of_the_area": [{"copies": 1, "form": "open", "percent_of_the_area": 46.0, "mean_speed_1e5_m_s": 5.34}, {"copies": 1, "form": "open", "percent_of_the_area": 31.0, "mean_speed_1e5_m_s": 6.86}, {"copies": 1, "form": "open", "percent_of_the_area": 14.0, "mean_speed_1e5_m_s": 10.6}, {"copies": 1, "form": "open", "percent_of_the_area": 8.8, "mean_speed_1e5_m_s": 2.88}], "percent_of_the_projected_states_within_0.1_eV_of_the_Fermi_level_in_r²SCAN": {"Al s": 4, "Al p": 30, "Al d": 1, "Os s": 2, "Os p": 4, "Os d": 60}, "notes_on_the_results": {"doubts": ["In HSE06 the program warned of a possible lower state, with a gap or unpaired spins, though true metals can get that warning too. A search of the primitive cell found none."]}, "run_times": ["r²SCAN relaxation of the crystal, with a search for lower electronic states, in the DFT code (5 atoms): 60 s on one H200.", "PBEsol relaxation of the crystal, with a search for lower electronic states, in the DFT code (5 atoms): 248 s on 32 vCPUs (AMD EPYC).", "RPBE relaxation of the crystal, with a search for lower electronic states, in the DFT code (5 atoms): 278 s on 32 vCPUs (AMD EPYC).", "r²SCAN Fermi surface, in the DFT code (5 atoms): 57 s on 16 vCPUs (AMD EPYC).", "PBEsol Fermi surface, in the DFT code (5 atoms): 24 s on 16 vCPUs (AMD EPYC).", "RPBE Fermi surface, in the DFT code (5 atoms): 24 s on 16 vCPUs (AMD EPYC).", "r²SCAN with spin–orbit coupling Fermi surface, in the DFT code (5 atoms): 92 s on 16 vCPUs (AMD EPYC).", "LAK Fermi surface, in the DFT code (5 atoms): 37 s on 16 vCPUs (AMD EPYC).", "TASK Fermi surface, in the DFT code (5 atoms): 35 s on 16 vCPUs (AMD EPYC).", "HSE06 Fermi surface, in the DFT code (5 atoms): 56 s on 16 vCPUs (AMD EPYC).", "HSE06 Fermi surface after a search for lower electronic states, in the DFT code (5 atoms): 239 s on 16 vCPUs (AMD EPYC)."]}